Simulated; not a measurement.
{"series": "Pairs of an interstitial H with a defect on a site of C in 4H-SiC, at the charge 0", "what_changes": "the partner", "about": "These values are gathered from the members' own records, and the series may have further members that aren't given here. A pair of members is compared in the methods that have both. The methods disagree on it if two put it in opposite orders, each by more than any stated margin, and it's otherwise too close to tell if one is within that margin. Signs are counted likewise. A percentage is null where the mean size is within the margin. Agreement between methods doesn't show that they're right.", "quantities": [{"quantity": "the relaxation volume, in Å³", "methods_and_checks": ["Plane-wave PAW DFT, from supercells' stresses, with each method on its own lattice. Against measurements, and as a share of their mean size, HSE06 missed the volumes of 12 dopants in Si, Ge, GaAs and diamond by 20% on average, the pressure shifts of 16 levels in Si, Ge, GaAs and InP by 19%, and the traceless dipoles of 6 defects in Si and diamond by 26%, with every clear sign right. Most of those levels' shifts are largely the band's own. No other host was checked, and so no oxide or nitride."], "members": [{"member": "B on a site of C", "HSE06": 6.2, "DD-r²SCAN": 6.3, "r²SCAN": 6.4}, {"member": "Cl on a site of C", "HSE06": 15.0, "DD-r²SCAN": 15.0, "r²SCAN": 15.2}, {"member": "N on a site of C", "HSE06": -0.2, "DD-r²SCAN": -0.2, "r²SCAN": -0.1}, {"member": "P on a site of C", "HSE06": 14.1, "DD-r²SCAN": 14.2, "r²SCAN": 14.4}, {"member": "a vacancy of C", "HSE06": 1.4, "DD-r²SCAN": 1.5, "r²SCAN": 1.6}], "agreement": {"margin": 0.7, "all methods": {"on_each_member's_sign": {"agree": 4, "disagree": 0, "too_close_to_tell": 1}, "on_each_pair's_order": {"agree": 10, "disagree": 0}}, "DD-r²SCAN against HSE06": {"on_each_member's_sign": {"agree": 4, "disagree": 0, "too_close_to_tell": 1}, "on_each_pair's_order": {"agree": 10, "disagree": 0}, "mean_difference": 0.06, "mean_absolute_difference_as_percent_of_the_mean_size": 0.8, "mean_absolute_difference_in_changes_between_members_as_percent_of_their_mean_size": 0.7}, "r²SCAN against HSE06": {"on_each_member's_sign": {"agree": 4, "disagree": 0, "too_close_to_tell": 1}, "on_each_pair's_order": {"agree": 10, "disagree": 0}, "mean_difference": 0.2, "mean_absolute_difference_as_percent_of_the_mean_size": 2.7, "mean_absolute_difference_in_changes_between_members_as_percent_of_their_mean_size": 0.9}}}]}